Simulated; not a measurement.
{"title": "Rh dissolved in Ta₄N₅", "series": ["Guests in Ta₄N₅, between the sites", "Guests in Ta₄N₅, on the N site", "Guests in Ta₄N₅, on the Ta site", "Rh in conducting nitrides, between the sites", "Rh in conducting nitrides, on a metal's site", "Rh in conducting nitrides, on a non-metal's site"], "method": "Plane-wave PAW DFT in our DFT code, in a neutral periodic cell of the ideal crystal, of fixed size, at 0 K, with no zero-point energy or spin–orbit coupling. The learned potential PET-MAD-S 1.6 proposed starting structures, and gives none of the values. r²SCAN relaxed them with quicker settings: a 2×2×2 k-mesh, a smearing of 0.2 eV, coarser grids, larger cores for a host's late metals, and plane waves that fade out around 390 eV. r²SCAN's energies are single points at those structures, on a 5×5×5 mesh (interpolated from a coarser one) with that cutoff at 510 eV and a search for lower electronic and magnetic states, and are extrapolated from a smearing of 0.1 eV to none. PBEsol, RPBE and optB86b-vdW gave single points on the coarse mesh, with spin only where r²SCAN has moments and with those structures stretched to each one's own lattice, and take r²SCAN's correction for the mesh. As a second code, VASP repeated r²SCAN's single points on the coarse mesh, at 600 eV and with its own PAW datasets, and takes the same correction. It's left out where its run seems to have lost the guest's moment, or didn't converge. Tantalum has 13 valence electrons.", "definitions": "A solution energy is that of putting one guest atom in the crystal, and is positive where that costs energy. The guest comes from face-centred cubic Rh. A removed host atom goes to a reservoir at either of two limits. Each is where the host meets that pure element (body-centred cubic Ta; N₂ gas) or, if that comes first, where the other element's vacancies cost nothing. Each method has its own limits, which are named as in r²SCAN. These are outer bounds, which ignore antisites, the host's other compounds and any that the guest would form. A relaxation volume is by how much the defect would swell the crystal at a fixed shape (which the bulk modulus also assumes), from the cell's pressure. The strain energy is roughly what that swelling would take off the solution energy, and hasn't been taken off. A route's highest saddle includes the making of any vacancy, and so is its activation energy in equilibrium, along its easiest direction. Routes and sites that aren't listed aren't compared, and may be lower.", "known_errors": "These solution energies haven't been checked against measurements. Interstitials' barriers in compounds haven't been checked against measurements. In tests, a final mesh 1.6 times as dense moved 9 solution energies by 0.03 eV on average (0.9% of their size, and 0.06 eV at most). Cells of twice the size moved 15 solution energies by 0.05 eV on average (1.4% of their size, and 0.19 eV at most). VASP in our DFT code's place moved 9 solution energies by 0.01 eV on average (0.3% of their size, and 0.03 eV at most).", "host": {"name": "Ta₄N₅", "structure": "rock salt with ordered vacancies on a fifth of the metal sites", "space_group": "I4/m (87)", "r²SCAN lattice constants, Å": [6.864, 6.864, 4.267], "r²SCAN bulk modulus, GPa": 311, "supercell": "135 sites, at least 12.6 Å from their images", "formation energy, eV per atom": {"r²SCAN": -1.26, "PBEsol": -1.26, "RPBE": -0.89, "optB86b-vdW": -1.26, "r²SCAN in VASP": -1.27}, "r²SCAN mean Bader charges, e": {"Ta": 2.19, "N": -1.75}, "r²SCAN chemical potentials, in eV from the pure elements'": {"Ta-rich": {"Ta": 0.0, "N": -2.27}, "N-rich (where Ta vacancies cost nothing)": {"Ta": -1.96, "N": -0.7}}}, "sites": {"on the Ta site": {"solution energy, eV": {"against pure Ta": {"r²SCAN": 4.31, "PBEsol": 4.96, "RPBE": 4.36, "optB86b-vdW": 4.78, "r²SCAN in VASP": 4.32}, "Ta-rich": {"r²SCAN": 4.31, "PBEsol": 4.96, "RPBE": 4.36, "optB86b-vdW": 4.78, "r²SCAN in VASP": 4.32}, "N-rich (where Ta vacancies cost nothing)": {"r²SCAN": 2.35, "PBEsol": 2.13, "RPBE": 2.59, "optB86b-vdW": 2.22, "r²SCAN in VASP": 2.35}}, "agreement": "r²SCAN, PBEsol, RPBE and optB86b-vdW put its value against pure Ta from 4.31 to 4.96 eV, a spread of 15% of r²SCAN's value.", "in r²SCAN": {"guest's nearest atoms' distances, Å": {"N": [2.14, 2.16, 2.28, 2.28, 2.38, 2.42], "Ta": [2.71]}, "guest's Bader charge, e": 0.61, "guest's Bader volume, Å³": 13.4, "guest's moment, μB": 1.26, "relaxation volume, Å³": 2.7, "those distances in the perfect crystal, Å": {"N": [2.07, 2.14, 2.14, 2.17, 2.2, 2.21]}, "guest's distance from the site, Å": 0.19, "largest move of a host atom, Å": 0.22, "strain energy of the fixed cell, eV": 0.0, "atoms around the guest (x y z from it, Å)": "N 0.88 1.96 0.00; N -2.09 0.53 0.00; N 0.13 -0.43 2.23; N 0.13 -0.43 -2.24; N 2.13 -1.06 0.00; N -0.54 -2.36 0.00; Ta -1.12 2.47 0.00; Ta -1.92 0.24 2.09; Ta -1.92 0.24 -2.10; Ta 2.73 0.98 0.00; Ta 2.24 -0.96 2.07; Ta 2.24 -0.96 -2.08; Ta -0.66 -2.42 2.05; Ta -0.66 -2.42 -2.06; N -1.31 2.38 2.10; N -1.32 2.38 -2.11; Ta 1.50 -3.16 0.00"}}, "on the N site": {"solution energy, eV": {"against pure N": {"r²SCAN": 3.3, "PBEsol": 3.4, "RPBE": 2.76, "optB86b-vdW": 3.36, "r²SCAN in VASP": 3.32}, "Ta-rich": {"r²SCAN": 1.03, "PBEsol": 1.13, "RPBE": 1.15, "optB86b-vdW": 1.09, "r²SCAN in VASP": 1.03}, "N-rich (where Ta vacancies cost nothing)": {"r²SCAN": 2.6, "PBEsol": 3.4, "RPBE": 2.56, "optB86b-vdW": 3.13, "r²SCAN in VASP": 2.61}}, "agreement": "r²SCAN, PBEsol, RPBE and optB86b-vdW put its value against pure N from 2.76 to 3.40 eV, a spread of 19% of r²SCAN's value.", "in r²SCAN": {"guest's nearest atoms' distances, Å": {"N": [2.44, 2.44, 2.51, 2.51], "Ta": [2.52, 2.53, 2.57, 2.57, 3.04, 3.04]}, "guest's Bader charge, e": -0.75, "guest's Bader volume, Å³": 16.3, "guest's moment, μB": 0.0, "relaxation volume, Å³": 6.6, "those distances in the perfect crystal, Å": {"Ta": [2.14, 2.14, 2.17, 2.2, 2.21]}, "guest's distance from the site, Å": 1.18, "largest move of a host atom, Å": 0.16, "strain energy of the fixed cell, eV": 0.03, "atoms around the guest (x y z from it, Å)": "N 0.99 -0.26 -2.21; N 0.99 -0.26 2.21; N 0.37 -2.48 0.00; N 1.68 1.87 0.00; Ta -1.05 0.50 -2.24; Ta -1.05 0.50 2.24; Ta -0.49 2.52 0.00; Ta -1.79 -1.85 0.00; Ta 0.29 -2.17 -2.11; Ta 0.29 -2.17 2.11; N 3.10 -0.89 0.00; N -1.80 -1.60 -2.16; N -1.80 -1.60 2.16; Ta 1.74 1.65 -2.20; Ta 1.74 1.65 2.21; Ta -3.05 1.17 0.00; N -0.32 2.52 -2.12; N -0.31 2.52 2.13", "each Wyckoff site's energy over the lowest, with the quicker settings, eV": [["2b", 0.63], ["8h", 0.0]]}}, "added, as an interstitial": {"solution energy, eV": {"r²SCAN": 3.02, "PBEsol": 2.95, "RPBE": 3.11, "optB86b-vdW": 2.9, "r²SCAN in VASP": 3.02}, "agreement": "r²SCAN, PBEsol, RPBE and optB86b-vdW put it from 2.90 to 3.11 eV, a spread of 7% of r²SCAN's value.", "in r²SCAN": {"form": "The guest lies off the sites, 1.48 Å from the nearest.", "guest's nearest atoms' distances, Å": {"N": [1.97, 2.4, 2.41, 2.41, 2.41]}, "guest's Bader charge, e": 0.0, "guest's Bader volume, Å³": 13.6, "guest's moment, μB": 0.0, "relaxation volume, Å³": 8.6, "atoms around the guest (x y z from it, Å)": "N 0.00 0.00 1.97; N 0.66 2.21 -0.69; N 2.21 -0.66 -0.69; N -0.66 -2.21 -0.69; N -2.21 0.66 -0.69; Ta 1.94 -0.74 1.57; Ta 0.73 1.94 1.57; Ta -0.73 -1.94 1.56; Ta -1.94 0.73 1.56; N 0.00 0.00 -2.79; Ta 2.75 1.51 -0.69; Ta 1.51 -2.75 -0.69; Ta -1.52 2.75 -0.69; Ta -2.75 -1.51 -0.69; N 2.78 1.29 1.45; N -1.29 2.79 1.45; N -2.79 -1.29 1.45; N 1.29 -2.79 1.45", "strain energy of the fixed cell, eV": 0.05}}}, "compared": {"Ta-rich": {"lowest of these sites": {"r²SCAN": "N site", "PBEsol": "N site", "RPBE": "N site", "optB86b-vdW": "N site", "r²SCAN in VASP": "N site"}, "each route's highest saddle over the guest on its lowest site, eV": {"as an interstitial": {"r²SCAN": 6.3, "PBEsol": 6.48, "RPBE": 6.05, "optB86b-vdW": 6.29, "r²SCAN in VASP": 6.35}}}, "N-rich (where Ta vacancies cost nothing)": {"lowest of these sites": {"r²SCAN": "Ta site", "PBEsol": "Ta site", "RPBE": "N site", "optB86b-vdW": "Ta site", "r²SCAN in VASP": "Ta site"}, "each route's highest saddle over the guest on its lowest site, eV": {"as an interstitial": {"r²SCAN": 4.98, "PBEsol": 5.48, "RPBE": 4.64, "optB86b-vdW": 5.15, "r²SCAN in VASP": 5.03}}}}, "run_times": ["r²SCAN relaxation of the perfect supercell, in our DFT code (135 atoms): 188 s on 16 vCPUs (AMD EPYC).", "r²SCAN single points at the full cutoff, on the fine mesh with a search for lower electronic states, and on the coarse mesh, in our DFT code (135 atoms): 647 s on 16 vCPUs (AMD EPYC).", "single points in PBEsol, RPBE, optB86b-vdW, in our DFT code (135 atoms): 196 s on 8 vCPUs (AMD EPYC).", "relaxations of a reference crystal or molecule in each functional, in our DFT code, 8 runs (1 to 9 atoms): 5 to 170 s each on 8 vCPUs (AMD EPYC).", "a search for single sites' forms with the learned potential PET-MAD-S 1.6, which only proposes structures, 2 runs (135 atoms): 198 to 212 s each on 4 vCPUs (Intel Xeon).", "r²SCAN relaxations of one site, in our DFT code, 2 runs (135 atoms): 570 to 608 s each on 8 vCPUs (AMD EPYC 9755).", "r²SCAN single points at the full cutoff, on the fine mesh with a search for lower electronic states, and on the coarse mesh, in our DFT code, 8 runs (135 to 136 atoms): 33 to 51 s each on one H100.", "single points in PBEsol, RPBE, optB86b-vdW, in our DFT code, 3 runs (135 to 136 atoms): 19 to 34 s each on one H100.", "a search for forms and paths with the learned potential PET-MAD-S 1.6, which only proposes structures, 2 runs (136 atoms): 4,686 to 5,921 s each on 8 vCPUs (AMD EPYC).", "a stretch of the search for the lowest path, which is many r²SCAN relaxations and elastic bands, in our DFT code, 2 runs (136 atoms): 676 to 2,175 s each on one H100.", "a search for forms and paths with the learned potential PET-OMat-S 1.0, which only proposes structures (136 atoms): 4,342 s on 8 vCPUs (AMD EPYC)."]}